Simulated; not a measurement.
{"material": "amorphous As₁₆Si₇Se₇₇", "family": "chalcogenide glasses", "design": {"Ge": 0, "As": 16, "Sb": 0, "Si": 7, "Ga": 0, "chalcogens": {"Se": 100}}, "nominal_atomic_percent": {"As": 16, "Si": 7, "Se": 77.0}, "method": "One small cell of this glass, which a learned potential quenched from the melt. r²SCAN-D3 in the DFT code relaxed the atoms without spin, in a cell whose volume the potential had set, and HSE06 was run on the result. A gap lies between a cell's highest filled and lowest empty levels at Γ. The gap without tail states leaves about four orbitals per hundred atoms out of each band. The formation energy is from the elements' crystals, with no correction. The quench is many orders of magnitude faster than any real melt's, and the glass has no hydrogen or pores, so a deposited film may be denser or lighter. This composition may crystallise or unmix when it is really melted. In tests r²SCAN-D3 lowered the potential's resting cells by 20 to 75 meV/atom, so the potential's structures are approximate.", "check_against_measurements": "None of these values has been checked against measurements.", "atoms_in_the_cell": {"As": 12, "Se": 61, "Si": 6}, "shows_crystalline_order": false, "formation_energy_ev_per_atom": -0.068, "r2scan_gap_ev": 0.268, "r2scan_gap_without_tail_states_ev": 1.784, "hse06_gap_ev": 0.532, "hse06_gap_without_tail_states_ev": 2.357, "relaxation": {"converged": true, "steps": 35, "energy_change_ev": -3.454, "largest_force_left_ev_per_angstrom": 0.05}, "structure_from_the_learned_potential": {"cubic_cell_side_angstrom": 13.522, "positions_angstrom": {"As": [[5.699, 4.132, 9.916], [3.637, 4.028, 2.855], [8.95, 5.118, 4.201], [4.804, 1.587, 0.344], [7.658, 1.786, 8.325], [3.567, 10.734, 10.528], [5.68, 11.28, 0.003], [8.39, 11.3, 2.464], [11.111, 0.914, 5.597], [5.26, 11.118, 7.258], [1.202, 10.177, 3.136], [8.691, 1.716, 11.541]], "Se": [[0.359, 12.174, 2.045], [8.833, 4.391, 1.541], [5.887, 3.943, 3.803], [2.93, 6.288, 13.184], [4.25, 9.616, 12.566], [0.277, 8.089, 7.668], [9.423, 10.19, 8.615], [12.611, 1.737, 3.841], [11.381, 4.251, 11.914], [5.653, 6.481, 10.414], [6.733, 0.903, 10.408], [0.196, 4.112, 12.165], [11.15, 6.097, 3.819], [10.719, 9.412, 0.442], [0.402, 11.515, 12.078], [12.005, 8.993, 6.453], [3.689, 13.104, 11.151], [9.132, 4.776, 6.724], [13.399, 8.797, 9.898], [10.127, 8.173, 7.668], [5.711, 0.577, 5.352], [0.905, 6.35, 11.972], [6.914, 1.137, 1.493], [3.32, 1.703, 2.262], [10.847, 6.535, 11.762], [1.034, 4.226, 7.921], [1.547, 0.041, 12.013], [0.003, 11.147, 9.784], [9.422, 2.879, 9.56], [7.763, 11.002, 4.802], [3.546, 7.207, 3.259], [6.823, 9.733, 1.484], [5.77, 10.656, 9.574], [2.958, 10.286, 7.081], [8.736, 11.63, 11.84], [7.633, 6.953, 9.193], [10.204, 13.337, 11.229], [12.452, 3.219, 8.304], [5.423, 4.339, 7.508], [12.492, 5.123, 5.517], [1.927, 7.367, 5.035], [6.378, 7.292, 5.714], [10.325, 9.842, 2.705], [12.783, 1.012, 7.691], [8.794, 13.28, 7.521], [0.853, 8.893, 1.128], [9.758, 9.721, 10.918], [5.437, 3.938, 0.046], [2.547, 2.622, 8.756], [2.442, 3.733, 4.968], [1.549, 12.171, 7.105], [0.526, 5.253, 2.165], [4.915, 13.509, 7.49], [10.944, 7.068, 0.541], [3.417, 3.721, 10.646], [9.05, 0.907, 3.968], [8.084, 7.372, 4.11], [3.965, 12.182, 1.544], [2.049, 13.331, 5.078], [11.846, 12.152, 5.25], [3.642, 10.388, 2.983]], "Si": [[1.957, 6.963, 1.618], [6.846, 3.415, 1.79], [7.835, 13.207, 5.429], [0.965, 5.372, 4.414], [13.497, 13.182, 4.059], [7.185, 5.784, 7.254]]}}, "structure_relaxed_by_dft": {"cubic_cell_side_angstrom": 13.522, "positions_angstrom": {"As": [[5.321, 4.154, 10.148], [3.693, 3.889, 2.814], [8.961, 5.197, 4.359], [5.043, 1.27, 0.665], [7.781, 1.919, 8.262], [3.765, 10.266, 10.464], [5.928, 11.179, 13.354], [8.615, 11.353, 2.235], [11.24, 1.261, 5.48], [5.534, 10.961, 7.015], [1.592, 10.282, 3.309], [8.622, 1.565, 11.633]], "Se": [[0.383, 12.147, 2.359], [8.812, 4.727, 1.742], [5.88, 3.878, 3.863], [3.138, 6.272, 13.407], [4.95, 9.255, 12.342], [0.575, 8.184, 8.354], [9.521, 9.99, 7.865], [12.848, 1.766, 3.724], [11.724, 5.002, 12.956], [4.758, 6.518, 10.169], [6.744, 0.914, 10.264], [0.05, 5.154, 11.547], [11.115, 6.263, 4.04], [10.572, 9.567, 13.52], [0.676, 11.5, 12.232], [12.837, 9.143, 6.586], [4.03, 12.631, 10.808], [9.05, 4.931, 7.209], [12.716, 8.694, 10.166], [10.673, 8.279, 6.812], [5.722, 0.51, 5.272], [1.377, 7.059, 12.011], [7.371, 1.165, 1.798], [3.419, 1.518, 2.339], [10.046, 6.217, 11.785], [1.01, 4.236, 8.003], [1.82, 13.347, 11.509], [12.688, 11.009, 10.455], [9.351, 2.956, 9.759], [8.247, 11.21, 4.623], [3.543, 7.131, 3.467], [6.907, 9.789, 1.517], [5.815, 10.12, 9.225], [3.312, 10.146, 6.405], [8.287, 11.587, 10.676], [7.051, 6.652, 9.635], [9.99, 13.095, 11.535], [12.384, 3.446, 8.753], [5.29, 4.017, 7.726], [12.474, 4.998, 5.562], [1.756, 7.267, 5.03], [6.069, 6.891, 5.879], [10.457, 9.793, 2.314], [12.336, 1.395, 7.743], [8.912, 13.402, 7.34], [1.016, 9.007, 1.341], [9.329, 9.589, 10.26], [5.567, 3.656, 0.146], [2.33, 2.384, 8.552], [2.484, 3.623, 4.906], [1.788, 11.751, 7.13], [0.545, 5.29, 2.159], [5.102, 13.288, 7.423], [9.09, 7.689, 13.28], [3.224, 2.968, 10.626], [9.007, 1.4, 3.93], [7.98, 7.415, 4.621], [3.899, 12.038, 0.968], [1.963, 0.022, 5.621], [11.877, 12.475, 5.617], [3.875, 11.08, 3.096]], "Si": [[2.04, 6.995, 1.741], [7.002, 3.479, 1.91], [7.943, 13.409, 5.283], [0.931, 5.221, 4.397], [0.09, 13.244, 4.314], [6.969, 5.603, 7.582]]}}, "run_times": ["a learned potential's quench at 0.5 K/ps in LAMMPS, 4 melts to a run, 4 runs (400 atoms): 6,930 to 7,084 s each on 4 vCPUs (AMD EPYC).", "a learned potential's quench of 6 small cells in LAMMPS (79 atoms): 259 s on 4 vCPUs (AMD EPYC).", "r²SCAN-D3 relaxation, 6 runs (78 to 82 atoms): 309 to 1,074 s each on 16 vCPUs (AMD EPYC, Intel Xeon).", "r²SCAN-D3 single point, 6 runs (78 to 82 atoms): 10 to 20 s each on 16 vCPUs (AMD EPYC, Intel Xeon).", "HSE06 single point, 6 runs (78 to 82 atoms): 30 to 69 s each on 16 vCPUs (AMD EPYC, Intel Xeon)."]}